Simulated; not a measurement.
{"formula": "Zr2CuAl3", "space_group": "R-3m", "property": "Bader charges", "method": {"name": "r²SCAN, with Bader's analysis of the density", "program": "our DFT code", "known_error": "In our tests on over 100 crystals, our DFT code's and VASP's mean charges of an element differed by 0.01 e in the median, and by about 0.3 e at most, in perchlorates, where our DFT code's match a calculation with all the electrons."}, "notes": ["A Bader charge is not an oxidation state: in a salt it's usually smaller, and in an alloy it also counts how the atoms share the space.", "Our own script averages the atoms' charges, and gives any maximum of the density on a bond between two like atoms of a non-metal or metalloid to those atoms.", "Electrons between the atoms, as in an electride, count as an atom's unless the density has a maximum there."], "caution": "The crystal's structure or ground state is in some doubt; see the notes after the results.", "structure": {"cell": {"a": 5.311, "c": 12.464}, "sites": [["Zr", "6c", 0, 0, 0.3767], ["Cu", "3a", 0, 0, 0], ["Al", "9d", 0.5, 0, 0.5]], "relaxed_in": "r²SCAN", "starting_structure": "a guess, made by putting other elements into another crystal's structure, and relaxing or resizing it with learned potentials"}, "values": {"mean_charges_e": {"Zr": 1.05, "Cu": -1.63, "Al": -0.16}, "mean_basin_volumes_Å3": {"Zr": 16.9, "Cu": 20.0, "Al": 15.9}}, "ground_state": {"method": "r²SCAN", "program": "our DFT code", "energy_above_hull_meV_per_atom": 0, "magnetic_order": "ferromagnetic"}, "notes_on_the_results": {"notes": ["The remaining notes are on the crystal's structure and ground state.", "Learned potentials relaxed some other structures of this formula and put them higher, and DFT didn't calculate them, so one may still be lower.", "DFT often gives a metal weak moments that the real one lacks, so this one's may not be real."]}, "run_times": {"this_property": ["Our DFT code, r²SCAN single point with Bader charges (6 atoms, 1,024 k-points, spin-polarised): 40 s on 4 vCPUs (AMD EPYC)."]}}